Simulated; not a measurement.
{"formula": "Sr2Pd6Ge", "space_group": "Fm-3m", "property": "orbital make-up of the electronic states", "method": {"name": "r²SCAN, with Löwdin's projections of the states", "program": "our DFT code", "known_error": "In our tests on 61 crystals, our DFT code and VASP agreed within 0.05 eV on a centre and 1 point on a share nine times in ten, but another choice of orbitals often changes a share by 10 to 60% of itself, and typically moves a centre by 0.1 eV, or by 0.3 for an early metal's d and 0.7 for a metal's p."}, "notes": ["Our DFT code projects the states on free atoms' orbitals, made orthogonal by Löwdin's method, and our own script averages over energy, so counts and shares are approximate.", "A shell's centre is the mean energy of the middle 80% of its filled states, over all its element's atoms, and its marks are the means around their 10% and 90% points. Its count includes its share of the bonds, so a formally empty shell has one too.", "Energies are from the Fermi level, and states are counted down to −12 eV, or −17 for Ge 4s and Ge 4p. A shell may have gaps between its marks, so its centre is a mean and needn't be a level. Weight in a distant band can pull a mark far out, and the centre too.", "Densities of states are of both spins, and are converged to about 5%, except beside narrow peaks and in dips. Those at the Fermi level are averaged over about 0.1 eV, so beside a steep edge they take in its tail.", "The rest of the states lies in shells that aren't named, such as most elements' outer s, or in no orbital, as between the atoms. Most metals' empty p shells aren't projected on, so their neighbours' counts and shares take in part of that weight.", "The empty d shell of Sr is projected on for the shares, and not for the counts.", "The d shell of Sr is wide enough to take in part of the neighbours' states, so its weight at the Fermi level can be too high."], "caution": "The crystal's structure or ground state is in some doubt; see the notes after the results.", "structure": {"cell": {"a": 8.824}, "sites": [["Sr", "8c", 0.25, 0.25, 0.25], ["Pd", "24e", 0.2755, 0, 0], ["Ge", "4a", 0, 0, 0]], "relaxed_in": "r²SCAN", "starting_structure": "a guess, made by putting other elements into another crystal's structure, and relaxing or resizing it with learned potentials"}, "values": {"filled_shells": {"Pd 4d": {"electrons_per_atom": 9.5, "centre_eV": -2.89, "lower_mark_eV": -4.3, "upper_mark_eV": -1.6}, "Ge 4s": {"electrons_per_atom": 1.4, "centre_eV": -9.58, "lower_mark_eV": -10.0, "upper_mark_eV": -4.5}, "Ge 4p": {"electrons_per_atom": 2.9, "centre_eV": -3.7, "lower_mark_eV": -5.4, "upper_mark_eV": -0.6}}, "states_at_the_fermi_level_per_eV_per_atom": 0.35, "mean_states_per_eV_per_atom_in_ranges_from_the_fermi_level": {"−1.5 to 0 eV": 0.54, "−0.3 to 0 eV": 0.2, "0 to 0.3 eV": 0.66, "0 to 1.5 eV": 0.3}, "shares_at_the_fermi_level_percent": {"Pd 4d": 46, "Ge 4p": 25, "Sr 4d": 7, "the rest": 21}, "states_at_the_fermi_level_per_eV_per_atom_of_its_element": {"Sr 4d": 0.12, "Pd 4d": 0.24, "Ge 4s": 0.008, "Ge 4p": 0.8}}, "ground_state": {"method": "r²SCAN", "program": "our DFT code", "energy_above_hull_meV_per_atom": 0, "magnetic_order": "none"}, "notes_on_the_results": {"notes": ["Within 1.5 eV of the Fermi level the density of states, per eV and atom and averaged over about 0.1 eV, is highest (1.43) at −1.30 eV. Within 1.5 eV of the Fermi level it is lowest (0.030) at +0.55 eV.", "The remaining notes are on the crystal's structure and ground state.", "Learned potentials relaxed some other structures of this formula and put them higher, and DFT didn't calculate them, so one may still be lower."]}, "run_times": {"this_property": ["Our DFT code, r²SCAN single point with density of states, 2 runs (9 atoms, 7×7×7 k-mesh, 13×13×13 k-mesh for the density of states): 30 to 32 s each on 4 vCPUs (AMD EPYC).", "Of these, the runs added for the analysis of the shells (methods run: r²SCAN) used 2.0 vCPU-minutes.", "Of these, the runs added for the analysis of the Fermi level (methods run: r²SCAN) used 2.1 vCPU-minutes.", "A calculation may also rest on runs that weren't added for it."]}}